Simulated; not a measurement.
{"series": "added HF, on bare α-quartz SiO₂(0001), closed by siloxane bridges", "what_changes": "the coverage", "about": "These values are gathered from the members' own records, and the series may have further members that aren't given here. A pair of members is compared in the methods that have both. The methods disagree on it if two put it in opposite orders, each by more than any stated margin, and it's otherwise too close to tell if one is within that margin. Signs are counted likewise. A percentage is null where the mean size is within the margin. Agreement between methods doesn't show that they're right.", "quantities": [{"quantity": "the mean energy of HF(g) → HF(surface, split or whole), in eV", "methods_and_checks": ["r²SCAN+rVV10, on the lowest structures that a search on learned potentials and DFT's relaxations found. A mean or a change counts from the starting surface. RPBE, rev-vdW-DF2 and HSE06 are single points on the r²SCAN+rVV10 structures and lattice, and of those only rev-vdW-DF2 has dispersion. The cell keeps the untreated lattice, so a modified layer can be strained. Energies have no zero-point, thermal or spin–orbit terms, and none is a barrier. These values haven't been checked against measurements."], "members": [{"member": "0.7 per nm², or 1/7 for each (1×1) cell of the unreconstructed face", "note": "Back bonds broken in the cell: 1. Added atoms that lie beneath a neighbour, other than H on N, O or a halogen: 0. Atoms other than H, N, O, S and halogens that lie over 1.2 Å from the starting places that they best match: 1 Si (up to 1.4 Å). Still whole: 0 of the 1 HF.", "r²SCAN+rVV10": -1.4, "RPBE": -1.19, "rev-vdW-DF2": -1.34, "HSE06": -1.26}, {"member": "1.4 per nm², or 2/7 for each (1×1) cell of the unreconstructed face", "note": "Back bonds broken in the cell: 2. Added atoms that lie beneath a neighbour, other than H on N, O or a halogen: 0. Atoms other than H, N, O, S and halogens that lie over 1.2 Å from the starting places that they best match: 2 Si (up to 1.4 Å). Still whole: 0 of the 2 HF.", "r²SCAN+rVV10": -1.39, "RPBE": -1.17, "rev-vdW-DF2": -1.32, "HSE06": -1.24}, {"member": "2.8 per nm², or 4/7 for each (1×1) cell of the unreconstructed face", "note": "Back bonds broken in the cell: 4. Added atoms that lie beneath a neighbour, other than H on N, O or a halogen: 0. Atoms other than H, N, O, S and halogens that lie over 1.2 Å from the starting places that they best match: 4 Si (up to 1.4 Å). Still whole: 0 of the 4 HF.", "r²SCAN+rVV10": -1.3, "RPBE": -1.07, "rev-vdW-DF2": -1.24, "HSE06": -1.15}, {"member": "3.5 per nm², or 5/7 for each (1×1) cell of the unreconstructed face", "note": "Back bonds broken in the cell: 22. Added atoms that lie beneath a neighbour, other than H on N, O or a halogen: 0. Atoms other than H, N, O, S and halogens that lie over 1.2 Å from the starting places that they best match: 14 Si (up to 3.0 Å). With so many moved, another matching of the atoms could give far fewer broken and new bonds. Still whole: 0 of the 5 HF. New bonds among the surface's own atoms: 17 Si–O.", "r²SCAN+rVV10": -1.31, "RPBE": -1.1, "rev-vdW-DF2": -1.27, "HSE06": -1.11}, {"member": "4.9 per nm², or 1 for each (1×1) cell of the unreconstructed face", "note": "Back bonds broken in the cell: 21. Added atoms that lie beneath a neighbour, other than H on N, O or a halogen: 0. Atoms other than H, N, O, S and halogens that lie over 1.2 Å from the starting places that they best match: 14 Si (up to 2.9 Å). With so many moved, another matching of the atoms could give far fewer broken and new bonds. Still whole: 0 of the 7 HF. New bonds among the surface's own atoms: 14 Si–O.", "r²SCAN+rVV10": -1.43, "RPBE": -1.14, "rev-vdW-DF2": -1.36, "HSE06": -1.21}, {"member": "7.0 per nm², or 10/7 for each (1×1) cell of the unreconstructed face", "note": "Back bonds broken in the cell: 24. Added atoms that lie beneath a neighbour, other than H on N, O or a halogen: 0. Atoms other than H, N, O, S and halogens that lie over 1.2 Å from the starting places that they best match: 14 Si (up to 2.9 Å; 1 lifted by over 1.5 Å, and at most 1.9). With so many moved, another matching of the atoms could give far fewer broken and new bonds. Still whole: 0 of the 10 HF. New bonds among the surface's own atoms: 14 Si–O. Formed, and still on the surface: 2 H₂O.", "r²SCAN+rVV10": -1.21, "RPBE": -0.92, "rev-vdW-DF2": -1.13, "HSE06": -1.01}], "agreement": {"margin": 0.03, "all methods": {"on_each_member's_sign": {"agree": 6, "disagree": 0}, "on_each_pair's_order": {"agree": 11, "disagree": 0, "too_close_to_tell": 4}}, "RPBE against r²SCAN+rVV10": {"on_each_member's_sign": {"agree": 6, "disagree": 0}, "on_each_pair's_order": {"agree": 11, "disagree": 0, "too_close_to_tell": 4}, "mean_difference": 0.242, "mean_absolute_difference_as_percent_of_the_mean_size": 18.0, "mean_absolute_difference_in_changes_between_members_as_percent_of_their_mean_size": 43.9}, "rev-vdW-DF2 against r²SCAN+rVV10": {"on_each_member's_sign": {"agree": 6, "disagree": 0}, "on_each_pair's_order": {"agree": 12, "disagree": 0, "too_close_to_tell": 3}, "mean_difference": 0.0633, "mean_absolute_difference_as_percent_of_the_mean_size": 4.7, "mean_absolute_difference_in_changes_between_members_as_percent_of_their_mean_size": 16.2}, "HSE06 against r²SCAN+rVV10": {"on_each_member's_sign": {"agree": 6, "disagree": 0}, "on_each_pair's_order": {"agree": 11, "disagree": 0, "too_close_to_tell": 4}, "mean_difference": 0.177, "mean_absolute_difference_as_percent_of_the_mean_size": 13.2, "mean_absolute_difference_in_changes_between_members_as_percent_of_their_mean_size": 40.5}}}, {"quantity": "the rise of the vacuum level over the slab's inside, in eV", "methods_and_checks": ["r²SCAN+rVV10, on the lowest structures that a search on learned potentials and DFT's relaxations found. A mean or a change counts from the starting surface. RPBE, rev-vdW-DF2 and HSE06 are single points on the r²SCAN+rVV10 structures and lattice, and of those only rev-vdW-DF2 has dispersion. The cell keeps the untreated lattice, so a modified layer can be strained. Energies have no zero-point, thermal or spin–orbit terms, and none is a barrier. These values haven't been checked against measurements. A rebuilt layer's shift of levels depends on the structure that its search ended in, which all the methods share. In 76 such layers a second search moved it by a mean 22% (0.24 eV) in r²SCAN+rVV10, and by up to 2 eV, with a change of sign. It moved 78 plain overlayers' shifts by a mean 4%, and seven of those by 0.05 to 0.5 eV."], "members": [{"member": "0.7 per nm², or 1/7 for each (1×1) cell of the unreconstructed face", "r²SCAN+rVV10": -0.02, "RPBE": -0.02, "rev-vdW-DF2": -0.03, "HSE06": -0.02}, {"member": "1.4 per nm², or 2/7 for each (1×1) cell of the unreconstructed face", "r²SCAN+rVV10": -0.04, "RPBE": -0.03, "rev-vdW-DF2": -0.04, "HSE06": -0.03}, {"member": "2.8 per nm², or 4/7 for each (1×1) cell of the unreconstructed face", "r²SCAN+rVV10": 0.11, "RPBE": 0.12, "rev-vdW-DF2": 0.1, "HSE06": 0.13}, {"member": "3.5 per nm², or 5/7 for each (1×1) cell of the unreconstructed face", "r²SCAN+rVV10": -0.36, "RPBE": -0.32, "rev-vdW-DF2": -0.36, "HSE06": -0.35}, {"member": "4.9 per nm², or 1 for each (1×1) cell of the unreconstructed face", "r²SCAN+rVV10": -0.02, "RPBE": 0.01, "rev-vdW-DF2": -0.03, "HSE06": -0.01}, {"member": "7.0 per nm², or 10/7 for each (1×1) cell of the unreconstructed face", "r²SCAN+rVV10": -0.37, "RPBE": -0.33, "rev-vdW-DF2": -0.37, "HSE06": -0.35}], "agreement": {"margin": 0.03, "all methods": {"on_each_member's_sign": {"agree": 3, "disagree": 0, "too_close_to_tell": 3}, "on_each_pair's_order": {"agree": 11, "disagree": 0, "too_close_to_tell": 4}}, "RPBE against r²SCAN+rVV10": {"on_each_member's_sign": {"agree": 3, "disagree": 0, "too_close_to_tell": 3}, "on_each_pair's_order": {"agree": 11, "disagree": 0, "too_close_to_tell": 4}, "mean_difference": 0.0217, "mean_absolute_difference_as_percent_of_the_mean_size": 14.1, "mean_absolute_difference_in_changes_between_members_as_percent_of_their_mean_size": 9.0}, "rev-vdW-DF2 against r²SCAN+rVV10": {"on_each_member's_sign": {"agree": 4, "disagree": 0, "too_close_to_tell": 2}, "on_each_pair's_order": {"agree": 11, "disagree": 0, "too_close_to_tell": 4}, "mean_difference": -0.005, "mean_absolute_difference_as_percent_of_the_mean_size": 3.3, "mean_absolute_difference_in_changes_between_members_as_percent_of_their_mean_size": 2.6}, "HSE06 against r²SCAN+rVV10": {"on_each_member's_sign": {"agree": 3, "disagree": 0, "too_close_to_tell": 3}, "on_each_pair's_order": {"agree": 11, "disagree": 0, "too_close_to_tell": 4}, "mean_difference": 0.0117, "mean_absolute_difference_as_percent_of_the_mean_size": 7.6, "mean_absolute_difference_in_changes_between_members_as_percent_of_their_mean_size": 3.8}}}, {"quantity": "the energy to take off H₂O(g), in eV", "methods_and_checks": ["r²SCAN+rVV10. Each value is one local removal from the lowest structure that a search found, with ligands from within 5 Å. What stays behind was only relaxed, so a value is an upper bound, and can jump by several eV between members with the atom that was within reach and how well its hole heals. All the methods share those structures, so their agreement doesn't make such a jump a trend in etching. None has been checked against a measurement. RPBE, rev-vdW-DF2 and HSE06 are single points on the r²SCAN+rVV10 structures and lattice, and of those only rev-vdW-DF2 has dispersion. The cell keeps the untreated lattice, so a modified layer can be strained. Energies have no zero-point, thermal or spin–orbit terms, and none is a barrier."], "members": [{"member": "1.4 per nm², or 2/7 for each (1×1) cell of the unreconstructed face", "note": "Bonds cut: 2 Si–O and 2 O–H. It had none of its 2 ligands, and took 2 from other atoms. With the rest in its lowest known form it would be 0.95 eV in r²SCAN+rVV10.", "r²SCAN+rVV10": 5.18, "RPBE": 4.71, "rev-vdW-DF2": 4.98, "HSE06": 5.1}, {"member": "2.8 per nm², or 4/7 for each (1×1) cell of the unreconstructed face", "note": "Bonds cut: 2 Si–O and 2 O–H. It had none of its 2 ligands, and took 2 from other atoms. With the rest in its lowest known form it would be 1.80 eV in r²SCAN+rVV10.", "r²SCAN+rVV10": 1.94, "RPBE": 1.77, "rev-vdW-DF2": 1.9, "HSE06": 1.87}, {"member": "3.5 per nm², or 5/7 for each (1×1) cell of the unreconstructed face", "note": "Bonds cut: 1 Si–O and 1 O–H. It had 1 of its 2 ligands, and took 1 from other atoms.", "r²SCAN+rVV10": 1.62, "RPBE": 1.06, "rev-vdW-DF2": 1.45, "HSE06": 1.38}, {"member": "4.9 per nm², or 1 for each (1×1) cell of the unreconstructed face", "note": "Bonds cut: 1 Si–O and 1 O–H. It had 1 of its 2 ligands, and took 1 from other atoms.", "r²SCAN+rVV10": 1.51, "RPBE": 0.93, "rev-vdW-DF2": 1.41, "HSE06": 1.25}, {"member": "7.0 per nm², or 10/7 for each (1×1) cell of the unreconstructed face", "note": "Bonds cut: 1 Si–O and 1 O–H. It had 1 of its 2 ligands, and took 1 from other atoms.", "r²SCAN+rVV10": 0.25, "RPBE": -0.19, "rev-vdW-DF2": 0.16, "HSE06": 0.02}], "agreement": {"margin": 0.03, "all methods": {"on_each_member's_sign": {"agree": 4, "disagree": 1}, "on_each_pair's_order": {"agree": 10, "disagree": 0}}, "RPBE against r²SCAN+rVV10": {"on_each_member's_sign": {"agree": 4, "disagree": 1}, "on_each_pair's_order": {"agree": 10, "disagree": 0}, "mean_difference": -0.444, "mean_absolute_difference_as_percent_of_the_mean_size": 21.1, "mean_absolute_difference_in_changes_between_members_as_percent_of_their_mean_size": 9.1}, "rev-vdW-DF2 against r²SCAN+rVV10": {"on_each_member's_sign": {"agree": 5, "disagree": 0}, "on_each_pair's_order": {"agree": 10, "disagree": 0}, "mean_difference": -0.12, "mean_absolute_difference_as_percent_of_the_mean_size": 5.7, "mean_absolute_difference_in_changes_between_members_as_percent_of_their_mean_size": 3.9}, "HSE06 against r²SCAN+rVV10": {"on_each_member's_sign": {"agree": 4, "disagree": 0, "too_close_to_tell": 1}, "on_each_pair's_order": {"agree": 10, "disagree": 0}, "mean_difference": -0.176, "mean_absolute_difference_as_percent_of_the_mean_size": 8.4, "mean_absolute_difference_in_changes_between_members_as_percent_of_their_mean_size": 5.2}}}, {"quantity": "the energy to take off SiF₄(g), in eV", "methods_and_checks": ["r²SCAN+rVV10. Each value is one local removal from the lowest structure that a search found, with ligands from within 5 Å. What stays behind was only relaxed, so a value is an upper bound, and can jump by several eV between members with the atom that was within reach and how well its hole heals. All the methods share those structures, so their agreement doesn't make such a jump a trend in etching. None has been checked against a measurement. RPBE, rev-vdW-DF2 and HSE06 are single points on the r²SCAN+rVV10 structures and lattice, and of those only rev-vdW-DF2 has dispersion. The cell keeps the untreated lattice, so a modified layer can be strained. Energies have no zero-point, thermal or spin–orbit terms, and none is a barrier."], "members": [{"member": "2.8 per nm², or 4/7 for each (1×1) cell of the unreconstructed face", "note": "Bonds cut: 3 Si–O and 3 Si–F. It had 1 of its 4 ligands, and took 3 from other atoms.", "r²SCAN+rVV10": 6.35, "RPBE": 5.57, "rev-vdW-DF2": 5.76, "HSE06": 6.22}, {"member": "4.9 per nm², or 1 for each (1×1) cell of the unreconstructed face", "note": "Bonds cut: 2 Si–O and 2 Si–F. It had 2 of its 4 ligands, and took 2 from other atoms.", "r²SCAN+rVV10": 6.72, "RPBE": 5.57, "rev-vdW-DF2": 6.24, "HSE06": 6.21}, {"member": "7.0 per nm², or 10/7 for each (1×1) cell of the unreconstructed face", "note": "Bonds cut: 3 Si–O and 3 Si–F. It had 1 of its 4 ligands, and took 3 from other atoms.", "r²SCAN+rVV10": 2.38, "RPBE": 1.33, "rev-vdW-DF2": 2.08, "HSE06": 1.74}], "agreement": {"margin": 0.03, "all methods": {"on_each_member's_sign": {"agree": 3, "disagree": 0}, "on_each_pair's_order": {"agree": 2, "disagree": 0, "too_close_to_tell": 1}}, "RPBE against r²SCAN+rVV10": {"on_each_member's_sign": {"agree": 3, "disagree": 0}, "on_each_pair's_order": {"agree": 2, "disagree": 0, "too_close_to_tell": 1}, "mean_difference": -0.993, "mean_absolute_difference_as_percent_of_the_mean_size": 19.3, "mean_absolute_difference_in_changes_between_members_as_percent_of_their_mean_size": 8.5}, "rev-vdW-DF2 against r²SCAN+rVV10": {"on_each_member's_sign": {"agree": 3, "disagree": 0}, "on_each_pair's_order": {"agree": 3, "disagree": 0}, "mean_difference": -0.457, "mean_absolute_difference_as_percent_of_the_mean_size": 8.9, "mean_absolute_difference_in_changes_between_members_as_percent_of_their_mean_size": 6.7}, "HSE06 against r²SCAN+rVV10": {"on_each_member's_sign": {"agree": 3, "disagree": 0}, "on_each_pair's_order": {"agree": 2, "disagree": 0, "too_close_to_tell": 1}, "mean_difference": -0.427, "mean_absolute_difference_as_percent_of_the_mean_size": 8.3, "mean_absolute_difference_in_changes_between_members_as_percent_of_their_mean_size": 11.8}}}]}